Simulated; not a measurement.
{"formula": "CaPd2Si3", "space_group": "C2/m", "property": "orbital make-up of the electronic states", "method": {"name": "r²SCAN, with Löwdin's projections of the states", "program": "our DFT code", "known_error": "In our tests on 61 crystals, our DFT code and VASP agreed within 0.05 eV on a centre and 1 point on a share nine times in ten, but another choice of orbitals often changes a share by 10 to 60% of itself, and typically moves a centre by 0.1 eV, or by 0.3 for an early metal's d and 0.7 for a metal's p."}, "notes": ["Our DFT code projects the states on free atoms' orbitals, made orthogonal by Löwdin's method, and our own script averages over energy, so counts and shares are approximate.", "A shell's centre is the mean energy of the middle 80% of its filled states, over all its element's atoms, and its marks are the means around their 10% and 90% points. Its count includes its share of the bonds, so a formally empty shell has one too.", "Energies are from the Fermi level, and states are counted down to −12 eV, or −17 for Si 3p. A shell may have gaps between its marks, so its centre is a mean and needn't be a level. Weight in a distant band can pull a mark far out, and the centre too.", "Densities of states are of both spins, and are converged to about 5%, except beside narrow peaks and in dips. Those at the Fermi level are averaged over about 0.1 eV, so beside a steep edge they take in its tail.", "The rest of the states lies in shells that aren't named, such as most elements' outer s, or in no orbital, as between the atoms. Most metals' empty p shells aren't projected on, so their neighbours' counts and shares take in part of that weight.", "The empty d shell of Ca is projected on for the shares, and not for the counts.", "The d shell of Ca is wide enough to take in part of the neighbours' states, so its weight at the Fermi level can be too high."], "structure": {"cell": {"a": 15.921, "b": 4.062, "c": 9.674, "beta": 104.85}, "sites": [["Ca", "2a", 0, 0, 0], ["Ca", "4i", 0.1508, 0, 0.7082], ["Pd", "4i", 0.2044, 0, 0.0903], ["Pd", "4i", 0.347, 0, 0.5481], ["Pd", "4i", 0.4951, 0, 0.2408], ["Si", "2d", 0, 0.5, 0.5], ["Si", "4i", 0.0527, 0, 0.3705], ["Si", "4i", 0.2171, 0, 0.3514], ["Si", "4i", 0.3562, 0, 0.0614], ["Si", "4i", 0.3616, 0, 0.8145]], "relaxed_in": "r²SCAN", "starting_structure": "a guess, made by putting other elements into a known structure and scaling its cell"}, "values": {"filled_shells": {"Pd 4d": {"electrons_per_atom": 9.3, "centre_eV": -4.35, "lower_mark_eV": -6.4, "upper_mark_eV": -2.3}, "Si 3p": {"electrons_per_atom": 3.0, "centre_eV": -4.0, "lower_mark_eV": -8.3, "upper_mark_eV": -0.8}}, "states_at_the_fermi_level_per_eV_per_atom": 0.3, "mean_states_per_eV_per_atom_in_ranges_from_the_fermi_level": {"−1.5 to 0 eV": 0.37, "−0.3 to 0 eV": 0.32, "0 to 0.3 eV": 0.29, "0 to 1.5 eV": 0.3}, "shares_at_the_fermi_level_percent": {"Si 3p": 43, "Pd 4d": 21, "Ca 3d": 13, "the rest": 22}, "states_at_the_fermi_level_per_eV_per_atom_of_its_element": {"Ca 3d": 0.23, "Pd 4d": 0.19, "Si 3p": 0.26}}, "ground_state": {"method": "r²SCAN", "program": "our DFT code", "energy_above_hull_meV_per_atom": 117, "magnetic_order": "none"}, "notes_on_the_results": {"notes": ["Within 1.5 eV of the Fermi level the density of states, per eV and atom and averaged over about 0.1 eV, is highest (0.46) at the lower end of that range. Within 1.5 eV of the Fermi level it is lowest (0.22) at +1.05 eV."]}, "run_times": {"this_property": ["Our DFT code, r²SCAN single point with density of states, 2 runs (18 atoms, 324 k-points, 2,023-point k-mesh for the density of states): 1.7 to 2.1 min each on 16 vCPUs.", "Of these, the runs added for the analysis of the shells (methods run: r²SCAN) used 27 vCPU-minutes.", "Of these, the runs added for the analysis of the Fermi level (methods run: r²SCAN) used 34 vCPU-minutes.", "A calculation may also rest on runs that weren't added for it."]}}